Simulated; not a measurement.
{"what": "One Ar atom of 25 eV hits fluorinated monoclinic HfO₂(-111), with 18.3 F per nm², after adding 3.1 HF per nm², along the normal, as an ion from a plasma would", "aimed_at": "a point 0.1 Å from the highest Hf atom", "series": "Other records change one of the energy, the projectile, the angle, the aim and the surface.", "method": "Born–Oppenheimer dynamics on r²SCAN forces from plane-wave PAW DFT in VASP, at a cutoff of 400 eV, with the PAW files F_GW_new, Hf_sv_GW, O_GW_new, H_GW and Ar_GW, the Γ point, Gaussian smearing of 0.08 eV and no dipole correction. Our script moved the atoms by velocity Verlet, with a varying time step. The slab was relaxed in r²SCAN, to forces of 0.04 eV/Å, and starts at rest, with no thermal or zero-point motion. The Ar arrives as a neutral atom with 25 eV far from the surface, and stands for an ion that has been neutralised on its way in. The atoms at the slab's back are on weak springs, with friction and a mass of at least 16 daltons, so that they take up the shock as a deep solid would. Atoms over 4.6 Å to the side of the first contact have a weaker friction, which takes up what would have spread sideways, unless the projectile has touched them or they're off their sites. Spin-polarised states are tried as atoms come loose. They're also tried every 70 steps while a bond is broken. From 199 fs on, up to 32 more trials come every four steps while a recoil of B, C, N, O, S, Se, Mo or W that has been torn from its bonds has no moment, or has come back with a high spin (when a lower one is tried), and up to 20 of them every ten steps while a bond is broken and there's no spin. A torn recoil counts as loose. If a trial's state is lower, and the atom or group that gains the moment is loose, that gets the difference back as motion, having been pulled back by too high a state. Otherwise the difference is lost. Whatever comes clear of the slab is taken out of the cell, and its energy is corrected for the rest of its way by calculating it and the slab apart. The run ends 60 fs after the last atom had 1 eV or was on its way out, or at a limit of time or steps. It goes on for up to 510 fs after the hardest collision while a halogen, or a projectile heavier than He, is driven in and most of the energy is potential, since it may then rebound. If a bond has changed, an atom other than H is over 2 Å from its place, or the slab has gained or lost an atom, it's then relaxed with its back held, which is a sudden quench.", "surface": "The slab was cut from the bulk crystal, with 3 trilayers, of which the lowest is held. Some of the top layer's O were each exchanged for two F, at places that were sought with the learned potential PET-MAD and ranked in r²SCAN+rVV10. That layer is an oxyfluoride, with about a quarter of the F below the surface. Its back has the same ending, which is held too. The modified layer is the lowest of 7,184 structures that a search on learned potentials tried, of which r²SCAN+rVV10 in our DFT code relaxed and ranked the best. It needn't be the form that a plasma leaves. The cell is Hf₃₆O₄₈F₅₂H₄, over 131 Å², and 13.9 Å thick. Here only 45 atoms count as its back, and the rest are free. Before the impact, as judged by distance, 52 of the cell's 52 F atoms are already bonded to the host.", "known_errors": "This is one trajectory, and no yield or mean. The first collision changes smoothly with the aim and the energy, but what leaves and what damage stays can change wholly with a shift of a few tenths of an Å, as a real surface's vibrations would bring. The surface is undamaged, where one under a plasma is soon disordered. The electrons stay in their ground state, so an ion's neutralisation energy and any heating of the electrons are left out. Along the part of its path that lies no more than 1 Å outside the slab, Lindhard and Scharff's formula puts the projectile's loss to them at 1.3 eV (5% of its energy), which is only a rough guide for so slow an atom, and ignores the slab's gap, which should lessen it. The usual cells' sizes and frictions were tested with the learned potential NEP89 and a ZBL repulsion, on 780 impacts of Ar at 25 to 75 eV on 13 surfaces, against cells of about 800 to 1,500 atoms, which for the amorphous ones were wider but no deeper. The projectile's fate was the same in 97%, and the energy that it kept differed by a mean 0.4% of the impact's. Where either cell lost an atom off its top, both lost as many in about 70%. The counts of broken bonds differed by 28% of their mean. This sort of impact hasn't been checked against measurements.", "doubts": ["Some of these results are doubtful; see the notes after them."], "depths": "Depths count down from the host's top, which is the highest atom of its own elements in the slab at rest, outside any loose molecule, and are negative above that. Bonds are judged by distance.", "first_atoms_near_the_line_of_flight_in_r²SCAN": [{"atom": "F", "depth_Å": -1.73, "off_the_line_by_Å": 0.82, "bonded_to": "1 Hf", "its_shortest_bond_Å": 1.88, "Bader_charge_e": -0.65}, {"atom": "Hf", "depth_Å": 0.0, "off_the_line_by_Å": 0.1, "bonded_to": "6 F", "its_shortest_bond_Å": 1.88, "Bader_charge_e": 2.78}, {"atom": "F", "depth_Å": -0.14, "off_the_line_by_Å": 1.86, "bonded_to": "1 Hf", "its_shortest_bond_Å": 1.88, "Bader_charge_e": -0.65}, {"atom": "F", "depth_Å": 1.09, "off_the_line_by_Å": 1.82, "bonded_to": "2 Hf", "its_shortest_bond_Å": 2.04, "Bader_charge_e": -0.73}], "outcome_in_r²SCAN": "The Ar is reflected, and keeps 5.48 eV (21.9% of its energy). Nothing else leaves within 318 fs. Once relaxed, atoms of the slab that have moved by over 1 Å: 4 F and 1 H (the deepest began 2.3 Å beneath the host's top), of which 1 took a like atom's place (1 with no change of bonds, as when a group turns). The furthest move is 7.06 Å. Bonds between its remaining atoms that are broken: 2 Hf–F and 1 O–H. New ones: 1 Hf–F and 1 F–H (0.95 to 2.36 Å).", "the_trajectory_in_r²SCAN": {"fs": 318, "steps": 400, "the_projectile's_greatest_depth_Å": -1.6, "its_closest_approaches_Å": {"F": 1.64, "Hf": 1.98}, "what_came_clear": [{"what": "Ar", "through": "the top", "clear_after_fs": 98, "kinetic_energy_far_away_eV": 5.48, "degrees_from_the_normal": 72, "turned_by_degrees": 108, "cost_of_the_rest_of_its_way_when_taken_out_eV": 0.04}], "greatest_kinetic_energy_of_one_of_the_slab's_atoms_eV": {"O": {"in_the_trajectory": 0.66, "from_a_head-on_collision_of_two_free_atoms": 20.42}, "Hf": {"in_the_trajectory": 2.22, "from_a_head-on_collision_of_two_free_atoms": 14.94}, "F": {"in_the_trajectory": 13.02, "from_a_head-on_collision_of_two_free_atoms": 21.84}, "H": {"in_the_trajectory": 2.18, "from_a_head-on_collision_of_two_free_atoms": 2.4}}, "where_the_energy_is_at_the_end_eV": {"the_motion_of_all_that_left": 5.48, "the_motion_of_all_that_stayed": 7.18, "potential_energy": 8.97, "taken_up_by_friction": 4.41, "lost_by_the_total's_error": -1.04}, "some_steps": {"columns": ["fs", "the projectile's depth, Å", "its kinetic energy, eV", "its nearest atom, Å", "the slab's kinetic energy, eV", "the potential energy, eV"], "rows": [[1.2, -4.85, 25.01, "F 3.23", 0.0, -0.01], [7.1, -4.2, 24.86, "F 2.60", 0.0, 0.13], [13.0, -3.56, 23.32, "F 2.02", 0.06, 1.59], [20.4, -2.85, 14.65, "F 1.64", 3.37, 6.99], [29.5, -2.23, 9.77, "F 2.27", 13.13, 2.04], [39.8, -1.73, 5.52, "Hf 1.98", 11.39, 8.07], [53.0, -1.62, 5.11, "F 2.17", 11.13, 8.72], [64.9, -1.77, 5.55, "F 2.57", 10.53, 8.87], [76.9, -1.97, 5.58, "F 3.05", 9.92, 9.49], [88.9, -2.17, 5.54, "F 3.49", 8.3, 11.1], [129.1, null, null, null, 8.64, 10.23], [290.1, null, null, null, 8.27, 8.24]]}}, "the_hardest_collision": {"about": "The step with the greatest force on the projectile, before anything had left. Its potential energy counts from the slab at rest and the projectile far away, and is a single point in each method on r²SCAN's structures.", "fs": 20.4, "depth_Å": -2.85, "nearest_atom": "F", "distance_Å": 1.64, "r²SCAN_force_eV_per_Å": 23.0, "the_projectile's_kinetic_energy_eV": 14.65, "potential_energy_eV": {"r²SCAN": 6.99, "r²SCAN+rVV10": 6.92, "PBEsol": 6.6, "RPBE": 7.31}, "the_methods'_spread": "0.71 eV, which is 3% of the impact's energy"}, "afterwards": {"about": "The slab was relaxed in r²SCAN to forces of 0.07 eV/Å, which can leave a few tenths of an eV of strain. The lasting energy is that of this slab, and of each atom or group that was taken out, relaxed and at rest, over the untouched slab's and the free projectile's. The other methods' are single points on r²SCAN's structures.", "lasting_energy_eV (negative is downhill)": {"r²SCAN": 1.59, "r²SCAN+rVV10": 1.66, "PBEsol": 1.42, "RPBE": 0.96}, "methods_on_its_sign": "they agree", "starting_places_with_no_like_atom_within_1_Å": "3 F and 1 H", "the_furthest_moves_of_over_1_Å": ["F from -0.81 0.14 1.73 to -7.30 -2.16 0.13", "H from 3.06 0.19 -2.33 to 5.29 -1.95 0.73", "F from 0.79 -1.69 0.14 to -0.69 -0.23 1.38", "F from -0.29 2.07 -0.23 to -1.74 2.16 -0.44", "F from 1.77 0.97 0.17 to 0.92 1.87 0.39"]}, "tests": [{"test": "The whole impact again in PBEsol, on the slab relaxed in that at the same lattice", "note": "This one reached its limit at 360 fs, and was continued while something was on its way out, for up to half as long again.", "outcome": "The Ar is reflected, and keeps 6.00 eV (24.0% of its energy). Knocked off the top: HF. Once relaxed, atoms of the slab that have moved by over 1 Å: 3 F (the deepest began 0.2 Å beneath the host's top), of which 1 took a like atom's place (1 with no change of bonds, as when a group turns). The furthest move is 2.40 Å. Bonds between its remaining atoms that are broken: 1 Hf–F. New ones: none.", "the_projectile's_greatest_depth_Å": -1.58, "the_fastest_recoil_eV": 12.21}, {"test": "The whole impact again in RPBE, on the slab relaxed in that at the same lattice", "outcome": "The Ar is reflected, and keeps 5.75 eV (23.0% of its energy). Knocked off the top: HF. Once relaxed, atoms of the slab that have moved by over 1 Å: 2 F (the deepest began 0.1 Å beneath the host's top). The furthest move is 1.34 Å. Bonds between its remaining atoms that are broken: 2 Hf–F. New ones: 2 Hf–F (2.44 to 2.85 Å).", "the_projectile's_greatest_depth_Å": -1.6, "the_fastest_recoil_eV": 12.12}], "starting_structure": {"about": "36 atoms at and beneath the first contact, relaxed in r²SCAN. All places are in Cartesian Å, with x and y from the aim, and z from the host's top. The line of flight crosses x = y = 0 at z = 0.00.", "cell": [[11.87, 0.0, 0.0], [-4.945, 11.033, 0.0], [0.0, 0.0, 27.9]], "r²SCAN_gap_on_these_k-points_eV": 4.94, "atoms": ["F -0.81 0.14 1.73", "F 2.21 3.24 1.57", "F -4.81 -3.78 0.57", "F 1.77 0.97 0.17", "F 0.06 4.46 0.16", "F 0.79 -1.69 0.14", "Hf -0.09 -0.03 0.00", "Hf 1.56 3.05 -0.17", "F -0.29 2.07 -0.23", "F 2.18 4.95 -0.65", "F -1.77 -0.44 -1.09", "F 3.40 2.71 -1.22", "F 3.71 -4.24 -1.28", "F 0.67 0.23 -1.97", "F 1.11 2.84 -2.28", "H 3.06 0.19 -2.33", "F 0.26 5.39 -2.41", "F -0.57 -2.06 -2.45", "F -3.55 0.60 -2.63", "O -3.49 -2.53 -2.69", "F 2.03 -2.96 -2.70", "O 2.93 0.84 -3.04", "Hf -2.33 -1.09 -3.15", "Hf 3.98 2.63 -3.25", "F -0.68 -4.42 -3.65", "F -1.05 0.61 -3.66", "Hf 0.96 1.15 -3.77", "Hf 0.51 -2.69 -4.08", "F -0.16 2.99 -4.24", "O 1.25 -0.80 -4.41", "O 2.30 2.71 -4.55", "O -4.02 -0.85 -4.57", "H 3.70 -1.69 -4.65", "H -1.79 2.29 -4.76", "O -1.34 -1.94 -4.80", "O 0.63 1.13 -5.92"]}, "notes_on_the_results": {"doubts": ["The total energy rose by up to 1.07 eV (4% of the impact's energy).", "The run reached its limit of steps at 318 fs, so more might yet have happened."]}, "run_times": ["r²SCAN relaxation in VASP (140 atoms): 2,444 s on 32 vCPUs (Intel Xeon).", "single points of a free atom or molecule in VASP, in several spin states (r²SCAN) (1 atoms): 32 s on 16 vCPUs (AMD EPYC).", "a leg of a r²SCAN trajectory in VASP, 10 runs (141 atoms): 3,182 to 7,756 s each on 32 vCPUs (AMD EPYC, Intel Xeon).", "single points in VASP (r²SCAN, r²SCAN+rVV10, PBEsol, RPBE), 3 runs (140 to 141 atoms): 384 to 688 s each on 32 vCPUs (AMD EPYC, Intel Xeon).", "single points of a free atom or molecule in VASP, in several spin states (r²SCAN, r²SCAN+rVV10, PBEsol, RPBE) (1 atoms): 54 s on 16 vCPUs (AMD EPYC).", "r²SCAN relaxation in VASP, after an impact, 2 runs (140 atoms): 2,822 to 8,562 s each on 32 vCPUs (AMD EPYC).", "r²SCAN single point in VASP, with Bader's charges by critic2 (140 atoms): 322 s on 32 vCPUs (Intel Xeon).", "PBEsol relaxation in VASP (140 atoms): 716 s on 32 vCPUs (Intel Xeon).", "single points of a free atom or molecule in VASP, in several spin states (PBEsol), 2 runs (1 to 2 atoms): 13 to 34 s each on 16 vCPUs (AMD EPYC).", "a leg of a PBEsol trajectory in VASP, 6 runs (141 atoms): 2,159 to 7,585 s each on 32 vCPUs (AMD EPYC, Intel Xeon).", "PBEsol relaxation in VASP, after an impact (138 atoms): 2,539 s on 32 vCPUs (Intel Xeon).", "RPBE relaxation in VASP, 2 runs (140 atoms): 864 to 4,200 s each on 32 vCPUs (AMD EPYC).", "single points of a free atom or molecule in VASP, in several spin states (RPBE), 2 runs (1 to 2 atoms): 24 to 39 s each on 16 vCPUs (AMD EPYC).", "a leg of a RPBE trajectory in VASP, 4 runs (141 atoms): 1,808 to 7,451 s each on 32 vCPUs (AMD EPYC, Intel Xeon).", "RPBE relaxation in VASP, after an impact (138 atoms): 2,912 s on 32 vCPUs (Intel Xeon)."]}